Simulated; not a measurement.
{"formula": "TiZnAl", "space_group": "Imma", "property": "magnetocrystalline anisotropy and orbital moments", "method": {"name": "r²SCAN with spin–orbit coupling, in the projected form, by second variation, summed by tetrahedra", "program": "dft", "known_error": "On 20 ferromagnetic metals in our tests, given their measured structures and orders, it had the measured easy direction for 16 and the anisotropy constant within a factor of two for 10, but another order can reverse its sign. r²SCAN has no unique form for spins that can tilt. On 60 random magnets with small cells, in the DFT code but with smearing, older PAW data and coarser k-meshes, the spin–orbit part in its multicollinear form, which we trust less, differed from the projected form's by a median of 21%, and had the other sign for 6. In the projected form, second variation came within 10% of self-consistent runs for 56 of the 58 of those that had both."}, "notes": ["The anisotropy is for 0 K, and includes the dipolar energy. We haven't tested the orbital moments against measurements.", "The remaining notes are on the crystal's structure and ground state.", "r²SCAN can give a metal moments that are too large, or that the real one lacks, and can choose the wrong order."], "caution": "The crystal's structure or ground state is in some doubt; see the notes after the results.", "values": {"anisotropy_constant_MJ_per_m3": 0.017, "anisotropy_energy_meV_per_magnetic_atom": 0.0048, "easy_axis": "[0 1 −0.57]", "hard_axis": "[0 1 0.92]", "direction_is_clear_of_the_k_point_error": true, "orbital_moments_μB": {"spins along [0 1 −0.57]": {"Ti": -0.016}, "spins along a": {"Ti": -0.011}}}, "structure": {"cell": {"a": 4.969, "b": 5.154, "c": 7.13}, "sites": [["Ti", "4e", 0, 0.25, 0.6301], ["Zn", "4c", 0.25, 0.25, 0.25], ["Al", "4a", 0, 0, 0]], "relaxed_in": "r²SCAN", "starting_structure": "a guess, made by putting other elements into another crystal's structure, and relaxing or resizing it with learned potentials"}, "ground_state": {"method": "r²SCAN", "program": "dft", "energy_above_hull_meV_per_atom": 18, "magnetic_order": "antiferromagnetic", "kind_of_order_is_decided_in_this_method": false}, "notes_on_the_results": {"notes": ["In the calculated order, spins are parallel out to 3.02 Å, and opposed in half of the Ti–Ti pairs at 3.18 Å. The real crystal's pattern can be another.", "Spin–orbit coupling is added to the collinear state by second variation. In r²SCAN the spin moments within atomic spheres are Ti ±0.69; Al ±0.03 and 0.00 μB.", "The easiest direction is [0 1 −0.57]. Spins along a cost 0.0048 meV per magnetic atom more, and along [0 1 0.92], the hardest, 0.0059. The barrier between the first two is K = 0.0168 MJ/m³, to within about 0.0016 from the k-points and how they are summed. The order has less symmetry than the crystal, and this is for the domain whose spins are reversed by the shortest step along [1 1 −1] and kept by that along [111].", "In meV per magnetic atom, the energy along a less that along [0 1 −0.57] is made of +0.0114 from spin–orbit coupling in second variation with smearing, +0.0005 from removing the smearing and −0.0072 from the dipolar fields between the atoms (without a sample's shape). Half the change in each element's spin–orbit energy is Ti +0.0067, Zn +0.0040, Al +0.0008. That splits what two elements cause together equally between them, and would add up to the first part if second order were exact.", "Orbital moments are means over a site's atoms, projected on orthogonalised (Löwdin) atomic orbitals, in second variation, and positive where parallel to the atom's spin.", "The dipolar part is summed over the spin density of the run without spin–orbit coupling. It leaves out each atom's field on itself, taking an atom to be all the points that lie nearest to it. With touching spheres as the atoms, it would be −0.0074 meV per magnetic atom, in place of −0.0072.", "In its projected form, r²SCAN sees the spin density only along the direction that is being tested, so a tilt of the spins away from that direction has no exchange field.", "The finest k-mesh has 1,920 points. The directions' energies are summed on it by tetrahedra, which have no smearing but converge more slowly with the k-mesh. The density, the spin and orbital moments and the elements' shares have a Gaussian smearing of 0.1 eV. The PAW data and the cutoff, of 396 eV, are the defaults of the DFT code.", "The remaining notes are on the crystal's structure and ground state.", "The magnetic order is undecided, since the lowest states are too close to rank with confidence.", "In its magnetic order, a distortion strains the crystal by up to 0.5% and shifts atoms by up to 0.02 Å, which is averaged out in the structure that is given."]}, "run_times": {"this_property": ["r²SCAN single point (12 atoms, 240 k-points, spin-polarised): 22 s on 4 vCPUs (Intel Xeon).", "NumPy and SciPy, dipolar sum over the spin density: 5 s on 4 vCPUs (Intel Xeon).", "r²SCAN single point with force-theorem magnetic anisotropy, continued from the converged state (12 atoms, 240 k-points, 1,920-point k-mesh for the non-self-consistent bands, spin-polarised): 5.2 min on 4 vCPUs (Intel Xeon).", "Together these used 23 vCPU-minutes."]}}